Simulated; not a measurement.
{"material": "Fm-3m Ir(111) on C2/c Nb₂O₅(100)", "family": "metals on semiconductors and insulators", "design": {"substrate": "Nb2O5", "film": "Ir", "fit": 1}, "method": "One abrupt interface between two stoichiometric slabs in vacuum, at 0 K, with the film strained to the substrate. Indices are on the axes of each space group's standard setting. Each crystal was relaxed beforehand in r²SCAN+rVV10 in VASP. The learned potential PET-MAD ranked its faces and endings, and with D3 chose the arrangement, and but for magnetic metals and some other magnets set the film's thinning and inner displacements and each slab's far face, which DFT holds as they are. r²SCAN+rVV10 in our DFT code (PAW, 480 eV, dipole correction) relaxed up to 6 Å on each side of the interface, and the same atoms of each slab alone, for up to three pairs of endings. The values are those of the pair with the highest work of separation less the cost of its two cuts, which is the potential's less what the bare slabs gain in DFT. Band edges are those of the unstrained bulk crystals in HSE06, plus any spin–orbit shift from r²SCAN in VASP, lined up by the atoms' potentials in each slab's middle, and followed to the interface along any field there.", "check_against_measurements": {"summary": "The barriers were compared with published measurements on 249 pairs, whatever face was measured and with a pair's two barriers related by its measured gap, and were 0.45 eV off for electrons and 0.53 for holes (root mean square), with the largest misses on wide gaps. Their differences between two substrates under one metal beat predicting none, though for electrons only narrowly without the gaps of over 5 eV, but those between two metals on one substrate didn't: they were 0.44 eV off against 0.38, though 70% of those measured at 0.2 eV or more had the right sign. The works were compared with those of 62 pairs, mostly from liquid drops on ceramics or glass and then raised by 28% (the median by which the solid metals' calculated surface energies exceed their liquids' measured surface tensions), and were 0.76 J/m² too high on average, most of all on nitrides, SiC and diamond, and their differences were worse than predicting none (1.04 against 0.54 J/m²). The dipole is unchecked. Where two metals' barriers were calculated to differ by 0.65 eV or more, the measured difference was typically a third of that, so a ranking of metals is the calculation's, and may not hold in real contacts. The 25 electron barriers that were calculated at 0.6 eV or less, with 1.5 eV or more for holes, were 0.5 eV too low on average. About a fifth of the library was added after this comparison: most of its magnets, ordered alloys and semimetals, every crystal of over 24 atoms, and those with Pr, Nd or a noble gas. Eleven electron barriers with those metals, seven of them Cr's, were then 0.77 eV off, or 0.43 without Cr on BN, which was 2.2 eV too low. Three more were stopped unfinished.", "properties": {"electron barrier": {"bar": "missed, with an error in a change of substrate of 0.63 eV, against a bar of 0.40 and 1.31 for predicting no change", "least_change_taken_as_resolved": "0.65 eV"}, "hole barrier": {"bar": "missed, with an error in a change of substrate of 0.80 eV, against a bar of 0.40 and 1.71 for predicting no change", "least_change_taken_as_resolved": "0.8 eV"}}, "failed": {"a barrier's change between two metals on one substrate": "an error of 0.44 eV, against a bar of 0.40 and 0.38 for predicting no change", "work of separation": "an error in a change of 1.04 J/m², against a bar of 0.45 and 0.54 for predicting no change"}}, "known_limit": "Against measurements of liquid metals on crystals with a gap, this method's works of separation did worse than predicting no change. They are those of ideal, clean faces, and can be many times the measured ones, above all on diamond, SiC and nitrides. Our DFT code often warns that a k-mesh, which is shifted off Γ, lacks the crystal's symmetry. For 107 bulk crystals with that warning, the HSE06 gaps were within 0.1 eV of VASP's. Its effect on the slabs is untested.", "warnings": ["Nothing tests how far the two crystals would react in time, or whether this interface could be grown. Other faces, endings or oxygen contents can give very different values."], "caution": "Some of these results are doubtful; see the notes after them.", "substrate": {"formula": "Nb2O5", "space_group": "C2/c", "lattice_lengths_A": [12.77, 4.868, 5.545], "face": "(100)", "cells_in_the_ending": 1, "outer_planes_before_relaxing": "O₂, Nb₂ at 0.8 Å, O₂ at 1.2 Å, O₂ at 2.5 Å", "on_the_relaxed_bare_face": "each element's outermost atom lies at a depth of 0.0 Å for O and 0.8 Å for Nb", "hse06_gap_eV": 4.11, "r2scan_rvv10_gap_without_spin_orbit_coupling_eV": 3.09, "spin_orbit_coupling_included": true, "bare_ionisation_energy_eV": 8.83, "bare_electron_affinity_eV": 4.72}, "film": {"formula": "Ir", "space_group": "Fm-3m", "lattice_lengths_A": [3.833, 3.833, 3.833], "face": "(111)", "cells_in_the_ending": 1, "outer_planes_before_relaxing": "Ir, Ir at 2.2 Å", "note": "The lattice lengths are the unstrained crystal's, and the bare levels the strained film's.", "bare_work_function_eV": 5.56}, "fit": "4 cells of Ir(111) on 1 of Nb₂O₅(100), with [1-21] along [010], in 27.0 Å² and 66 atoms; the film is strained by +3.7% and +2.3% in the plane and −1.3% along its normal", "values": {"electron_barrier_eV": 0.96, "hole_barrier_eV": 3.14, "work_of_separation_J_per_m2": 1.69, "shortest_distance_across_A": 2.04, "interface_dipole_eV": -0.12}, "standard_errors": {}, "definitions": {"electron_barrier_eV": "The substrate's conduction edge less the Fermi level.", "hole_barrier_eV": "The Fermi level less the substrate's valence edge.", "work_of_separation_J_per_m2": "The energy to part the interface into two relaxed slabs, with the film still strained.", "shortest_distance_across_A": "The shortest distance between an atom of the substrate and one of the film.", "interface_dipole_eV": "How far joining raises the film's levels against the substrate's, from where a common vacuum level puts them."}, "search": ["the learned potential PET-MAD, with D3's dispersion, relaxed 32 placings, and has a work of separation of 1.67 J/m² for this one", "Nb₂O₅ ends, before relaxing and in one cell of its face, in O₂, Nb₂ at 0.8 Å, O₂ at 1.2 Å, O₂ at 2.5 Å"], "other_endings": [], "bonding": "shortest distance across 2.04 Å (Ir–O, the film's atom first); contacts within 1.17 times their covalent radii and 0.7 Å of both atoms' shortest: Ir–O 11.1 per nm² at 2.04–2.21 Å, Ir–Nb 3.7 per nm² at 2.66 Å", "structure": {"cell_A": [[4.868, 0.0, 0.0], [0.0, 5.545, 0.0], [0.0, 0.0, 44.8]], "symbols": "O O Nb Nb O O O O O O Nb Nb O O O O Nb Nb O O O O O O Nb Nb O O O O Nb Nb O O O O O O Nb Nb O O Ir Ir Ir Ir Ir Ir Ir Ir Ir Ir Ir Ir Ir Ir Ir Ir Ir Ir Ir Ir Ir Ir Ir Ir", "substrate_atoms": 42, "positions_from_the_learned_potential_A": [[0.14, 5.12, 7.23], [4.73, 2.35, 7.23], [1.08, 3.54, 8.03], [3.78, 0.77, 8.03], [2.33, 2.12, 8.01], [2.54, 4.9, 8.01], [4.35, 0.87, 9.82], [0.51, 3.64, 9.82], [2.71, 2.78, 11.15], [2.15, 0.01, 11.15], [3.68, 1.32, 11.55], [1.18, 4.09, 11.56], [4.52, 4.97, 12.36], [0.35, 2.2, 12.36], [2.79, 1.14, 13.45], [2.08, 3.91, 13.45], [3.61, 4.81, 14.27], [1.26, 2.03, 14.27], [4.59, 3.34, 14.65], [0.28, 0.57, 14.65], [1.95, 2.5, 15.99], [2.92, 5.27, 15.99], [0.28, 4.43, 17.33], [4.59, 1.66, 17.33], [1.26, 2.97, 17.71], [3.61, 0.19, 17.71], [2.08, 1.09, 18.53], [2.79, 3.86, 18.53], [0.35, 2.8, 19.64], [4.52, 0.03, 19.64], [1.19, 0.9, 20.39], [3.67, 3.67, 20.4], [2.15, 4.99, 20.84], [2.72, 2.22, 20.84], [4.35, 4.15, 22.18], [0.5, 1.38, 22.17], [2.68, 0.43, 23.77], [2.19, 3.2, 23.77], [3.71, 4.39, 23.9], [1.16, 1.62, 23.88], [4.62, 2.7, 24.7], [0.26, 5.48, 24.7], [0.79, 1.21, 37.57], [1.61, 5.37, 35.46], [4.86, 5.37, 33.28], [0.81, 1.2, 31.06], [1.62, 5.36, 28.91], [0.02, 5.38, 26.75], [0.79, 3.98, 37.57], [1.61, 2.6, 35.46], [4.86, 2.6, 33.28], [0.8, 3.98, 31.05], [1.6, 2.58, 28.9], [4.86, 2.61, 26.75], [3.22, 2.6, 37.57], [4.04, 1.21, 35.46], [2.42, 1.21, 33.28], [3.24, 2.6, 31.08], [4.07, 1.21, 28.9], [2.41, 1.22, 26.79], [3.22, 5.37, 37.57], [4.04, 3.99, 35.46], [2.42, 3.99, 33.28], [3.24, 5.37, 31.07], [4.06, 3.99, 28.88], [2.45, 4.0, 26.79]], "relaxed_positions_A": [[0.14, 5.12, 7.23], [4.73, 2.35, 7.23], [1.08, 3.54, 8.03], [3.78, 0.77, 8.03], [2.33, 2.12, 8.01], [2.54, 4.9, 8.01], [4.35, 0.87, 9.82], [0.51, 3.64, 9.82], [2.71, 2.78, 11.15], [2.15, 0.01, 11.15], [3.68, 1.32, 11.55], [1.18, 4.09, 11.56], [4.52, 4.97, 12.36], [0.35, 2.2, 12.36], [2.79, 1.14, 13.45], [2.08, 3.91, 13.45], [3.61, 4.81, 14.27], [1.26, 2.03, 14.27], [4.59, 3.34, 14.65], [0.28, 0.57, 14.65], [1.95, 2.5, 15.99], [2.92, 5.27, 15.99], [0.28, 4.43, 17.33], [4.59, 1.66, 17.33], [1.26, 2.97, 17.71], [3.61, 0.19, 17.71], [2.08, 1.09, 18.53], [2.79, 3.86, 18.53], [0.36, 2.82, 19.63], [4.51, 0.03, 19.62], [1.2, 0.93, 20.36], [3.72, 3.71, 20.52], [2.15, 5.01, 20.82], [2.73, 2.23, 20.86], [4.29, 4.22, 22.22], [0.48, 1.42, 22.09], [2.79, 0.87, 24.29], [2.15, 3.49, 23.41], [3.65, 4.62, 24.11], [1.25, 1.92, 23.71], [4.69, 2.86, 24.54], [0.39, 5.61, 24.43], [1.04, 1.22, 37.3], [1.86, 5.38, 35.18], [5.11, 5.38, 33.0], [1.05, 1.21, 30.81], [1.88, 5.38, 28.64], [0.29, 5.42, 26.48], [1.04, 3.99, 37.3], [1.86, 2.61, 35.18], [5.11, 2.61, 33.0], [1.06, 3.99, 30.8], [1.87, 2.56, 28.63], [5.11, 2.64, 26.52], [3.47, 2.61, 37.3], [4.3, 1.22, 35.18], [2.68, 1.22, 33.0], [3.5, 2.61, 30.82], [4.3, 1.23, 28.62], [2.71, 1.2, 26.47], [3.47, 5.38, 37.3], [4.3, 4.0, 35.18], [2.68, 4.0, 33.0], [3.5, 5.38, 30.82], [4.3, 4.01, 28.65], [2.7, 3.98, 26.52]], "largest_force_eV_per_A": 0.047}, "notes_on_the_results": {"warnings": ["Alone, the slab of Nb₂O₅ has states deep in its gap, as a face that isn't fully reconstructed does. Its bare levels, the dipole and the work may therefore be far from a real surface's, and so may the line-up where the crystals hardly bond."]}, "run_times": ["structure search with the learned potential PET-MAD and D3 (66 atoms): 182 s on 16 vCPUs (AMD EPYC).", "r²SCAN+rVV10 potentials and edges of a bulk crystal in our DFT code (14 atoms): 8 s on 16 vCPUs (Intel Xeon).", "HSE06 band edges of a bulk crystal in our DFT code (14 atoms): 19 s on 16 vCPUs (Intel Xeon).", "r²SCAN+rVV10 relaxation of a slab in our DFT code, 4 runs (24 to 66 atoms): 39 to 1,130 s each on 16 vCPUs (AMD EPYC, Intel Xeon).", "r²SCAN+rVV10 single point of a slab in our DFT code, 3 runs (24 to 66 atoms): 18 to 182 s each on 16 vCPUs (Intel Xeon)."]}